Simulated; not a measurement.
{"material": "I4₁/amd ScPO₄(110) on 4H SiC(11-20)", "family": "junctions of semiconductors and insulators", "design": {"substrate": "SiC 4H", "film": "ScPO4", "fit": 1}, "method": "One abrupt interface between two stoichiometric slabs in vacuum, at 0 K, with the film strained to the substrate. Indices are on the axes of each space group's standard setting. Each crystal was relaxed beforehand in r²SCAN+rVV10 in VASP. The learned potential PET-MAD ranked its faces and endings, and with D3 chose the arrangement, and but for magnetic metals and some other magnets set the film's thinning and inner displacements and each slab's far face, which DFT holds as they are. r²SCAN+rVV10 in our DFT code (PAW, 480 eV, dipole correction) relaxed up to 6 Å on each side of the interface, and the same atoms of each slab alone, for up to three pairs of endings. The values are those of the pair with the highest work of separation less the cost of its two cuts, which is the potential's less what the bare slabs gain in DFT. Band edges are those of the unstrained bulk crystals in HSE06, plus any spin–orbit shift from r²SCAN in VASP, lined up by the atoms' potentials in each slab's middle, and followed to the interface along any field there.", "check_against_measurements": {"summary": "The valence offsets were compared with published measurements on 103 pairs, whatever face was measured, and the conduction offsets on 40, many of them derived from measured gaps. They were 0.91 and 0.93 eV off (root mean square). Half of the valence offsets were within 0.38 eV, but 19 missed by over 1 eV, and the worst by 3.9 eV. Sorted afterwards, those with a face that is said to be made neutral by a partly filled plane, or with a warning of a field, did no better than predicting no change, and those with a gap of over 6 eV were about 1.2 eV off. The work and the dipole are unchecked. About a fifth of the library was added after this comparison: most of its magnets, ordered alloys and semimetals, every crystal of over 24 atoms, and those with Pr, Nd or a noble gas.", "properties": {"valence offset": {"bar": "missed, with a mean error in a change of 0.92 eV, against a bar of 0.35 and 1.76 for predicting no change", "least_change_taken_as_resolved": "0.95 eV"}, "conduction offset": {"bar": "missed, with a mean error in a change of 0.70 eV, against a bar of 0.35 and 1.42 for predicting no change", "least_change_taken_as_resolved": "0.95 eV"}}}, "warnings": ["Nothing tests how far the two crystals would react in time, or whether this interface could be grown. Other faces, endings or oxygen contents can give very different values."], "substrate": {"formula": "SiC", "space_group": "P6_3mc (4H)", "lattice_lengths_A": [3.074, 3.074, 10.063], "face": "(11-20)", "cells_in_the_ending": 1, "outer_planes_before_relaxing": "Si₄C₄, Si₄C₄ at 1.5 Å", "on_the_relaxed_bare_face": "each element's outermost atom lies at a depth of 0.0 Å for C and 0.2 Å for Si", "hse06_gap_eV": 3.14, "r2scan_rvv10_gap_without_spin_orbit_coupling_eV": 2.57, "spin_orbit_coupling_included": false, "bare_ionisation_energy_eV": 6.57, "bare_electron_affinity_eV": 3.43}, "film": {"formula": "ScPO4", "space_group": "I4_1/amd", "lattice_lengths_A": [6.562, 6.562, 5.797], "face": "(110)", "cells_in_the_ending": 1, "outer_planes_before_relaxing": "O₂, ScP at 0.8 Å, O₂ at 1.7 Å, O₂ at 2.3 Å", "on_the_relaxed_bare_face": "each element's outermost atom lies at a depth of 0.0 Å for O, 0.8 Å for P and 1.0 Å for Sc", "note": "The lattice lengths are the unstrained crystal's, and the bare levels the strained film's.", "hse06_gap_eV": 6.71, "r2scan_rvv10_gap_without_spin_orbit_coupling_eV": 5.22, "spin_orbit_coupling_included": false, "bare_ionisation_energy_eV": 9.35, "bare_electron_affinity_eV": 2.64}, "fit": "2 cells of ScPO₄(110) on 1 of SiC(11-20), with [1-1-1] along [1-100], in 53.6 Å² and 192 atoms; the film is strained by +4.0% and −4.3% in the plane and +0.6% along its normal", "values": {"valence_offset_eV": -3.82, "conduction_offset_eV": -0.26, "work_of_separation_J_per_m2": 1.2, "shortest_distance_across_A": 1.8, "interface_dipole_eV": -1.05, "alignment": "staggered (type II), with the lower conduction edge in ScPO₄ and the higher valence edge in SiC"}, "standard_errors": {}, "definitions": {"valence_offset_eV": "The film's valence edge less the substrate's.", "conduction_offset_eV": "The film's conduction edge less the substrate's.", "work_of_separation_J_per_m2": "The energy to part the interface into two relaxed slabs, with the film still strained.", "shortest_distance_across_A": "The shortest distance between an atom of the substrate and one of the film.", "interface_dipole_eV": "How far joining raises the film's levels against the substrate's, from where a common vacuum level puts them."}, "search": ["the learned potential PET-MAD, with D3's dispersion, relaxed 32 placings, and has a work of separation of 1.33 J/m² for this one", "SiC ends, before relaxing and in one cell of its face, in Si₄C₄, Si₄C₄ at 1.5 Å", "ScPO₄ ends, before relaxing and in one cell of its face, in O₂, ScP at 0.8 Å, O₂ at 1.7 Å, O₂ at 2.3 Å"], "other_endings": [], "bonding": "shortest distance across 1.80 Å (O–Si, the film's atom first); contacts within 1.17 times their covalent radii and 0.7 Å of both atoms' shortest: O–Si 7.5 per nm² at 1.80–1.92 Å, Sc–C 3.7 per nm² at 2.36–2.61 Å", "structure": {"cell_A": [[5.324, 0.0, 0.0], [0.0, 10.063, 0.0], [0.0, 0.0, 50.4]], "symbols": "Si Si Si Si C C C C Si Si Si Si C C C C Si Si Si Si C C C C Si Si Si Si C C C C Si Si Si Si C C C C Si Si Si Si C C C C Si Si Si Si C C C C Si Si Si Si C C C C Si Si Si Si C C C C Si Si Si Si C C C C Si Si Si Si C C C C Si Si Si Si C C C C O O Sc P O O O O Sc P O O O O Sc P O O O O Sc P O O O O Sc P O O O O Sc P O O O O Sc P O O O O Sc P O O O O Sc P O O O O Sc P O O O O Sc P O O O O Sc P O O O O Sc P O O O O Sc P O O O O Sc P O O O O Sc P O O", "substrate_atoms": 96, "positions_from_the_learned_potential_A": [[2.85, 0.12, 7.23], [2.47, 5.15, 7.23], [1.08, 2.62, 7.26], [4.24, 7.65, 7.26], [2.64, 1.85, 6.99], [2.68, 6.88, 6.99], [0.9, 4.35, 7.07], [4.42, 9.38, 7.07], [0.02, 10.05, 8.51], [5.3, 5.02, 8.5], [3.54, 2.51, 8.48], [1.78, 7.54, 8.48], [5.3, 1.87, 8.53], [0.02, 6.9, 8.53], [3.55, 4.39, 8.52], [1.77, 9.42, 8.52], [2.67, 10.06, 10.09], [2.65, 5.03, 10.09], [0.88, 2.52, 10.09], [4.44, 7.55, 10.1], [2.66, 1.89, 10.06], [2.66, 6.92, 10.06], [0.87, 4.41, 10.08], [4.45, 9.44, 10.08], [0.0, 10.06, 11.61], [5.32, 5.03, 11.61], [3.55, 2.51, 11.61], [1.78, 7.54, 11.61], [5.32, 1.88, 11.62], [0.0, 6.91, 11.62], [3.55, 4.41, 11.61], [1.78, 9.44, 11.61], [2.66, 10.06, 13.15], [2.66, 5.03, 13.15], [0.89, 2.52, 13.15], [4.44, 7.55, 13.15], [2.66, 1.88, 13.15], [2.66, 6.92, 13.15], [0.89, 4.41, 13.15], [4.44, 9.44, 13.15], [0.0, 10.06, 14.69], [0.0, 5.03, 14.69], [3.55, 2.52, 14.69], [1.77, 7.55, 14.69], [0.0, 1.88, 14.69], [0.0, 6.92, 14.69], [3.55, 4.41, 14.69], [1.77, 9.44, 14.69], [2.66, 10.06, 16.22], [2.66, 5.03, 16.22], [0.89, 2.52, 16.22], [4.44, 7.55, 16.22], [2.66, 1.88, 16.22], [2.66, 6.92, 16.22], [0.89, 4.41, 16.22], [4.44, 9.44, 16.22], [0.0, 10.06, 17.76], [0.0, 5.03, 17.76], [3.55, 2.52, 17.76], [1.77, 7.55, 17.76], [0.0, 1.88, 17.76], [0.0, 6.92, 17.76], [3.55, 4.41, 17.76], [1.77, 9.44, 17.76], [2.65, 10.06, 19.3], [2.67, 5.02, 19.32], [0.9, 2.52, 19.29], [4.43, 7.54, 19.31], [2.67, 1.88, 19.29], [2.65, 6.91, 19.3], [0.89, 4.41, 19.3], [4.42, 9.44, 19.27], [5.3, 10.06, 20.8], [0.0, 5.03, 20.85], [3.59, 2.5, 20.81], [1.75, 7.54, 20.84], [0.04, 1.89, 20.8], [5.3, 6.92, 20.85], [3.55, 4.4, 20.87], [1.75, 9.43, 20.82], [2.61, 10.04, 22.4], [2.66, 4.99, 22.46], [0.96, 2.52, 22.36], [4.38, 7.56, 22.42], [2.72, 1.87, 22.35], [2.63, 6.88, 22.41], [0.89, 4.42, 22.4], [4.36, 9.43, 22.3], [0.05, 0.1, 23.67], [5.21, 5.11, 23.85], [3.84, 2.52, 23.69], [1.57, 7.6, 23.75], [0.14, 1.86, 23.79], [5.22, 6.94, 23.94], [3.57, 4.3, 23.99], [1.62, 9.36, 23.81], [4.01, 7.08, 43.41], [3.91, 4.46, 43.41], [2.63, 8.28, 42.36], [3.96, 5.77, 42.62], [2.72, 6.08, 41.72], [5.2, 5.47, 41.72], [1.17, 7.9, 40.97], [1.43, 3.64, 40.97], [1.3, 5.77, 40.2], [5.29, 8.29, 40.11], [5.05, 7.01, 39.3], [2.87, 4.53, 39.3], [0.21, 4.53, 38.67], [2.38, 7.01, 38.67], [3.96, 5.77, 37.8], [2.63, 8.29, 37.85], [4.1, 3.67, 36.98], [3.82, 7.88, 36.99], [2.49, 5.36, 36.32], [0.11, 6.18, 36.32], [5.29, 8.29, 35.5], [1.3, 5.77, 35.46], [1.04, 4.49, 34.65], [1.56, 7.05, 34.64], [4.22, 7.05, 33.99], [3.7, 4.49, 33.99], [2.63, 8.29, 33.13], [3.96, 5.77, 33.18], [2.77, 6.18, 32.31], [5.15, 5.36, 32.32], [1.16, 7.88, 31.65], [1.44, 3.67, 31.65], [1.3, 5.77, 30.83], [5.29, 8.29, 30.79], [5.06, 7.02, 29.93], [2.9, 4.52, 29.94], [0.26, 4.54, 29.2], [2.43, 6.99, 29.35], [3.99, 5.8, 28.56], [2.58, 8.29, 28.52], [4.16, 3.63, 27.48], [3.74, 7.95, 27.57], [2.46, 5.36, 27.1], [0.11, 6.31, 26.97], [5.32, 8.28, 26.17], [1.36, 5.92, 26.21], [0.96, 4.73, 25.28], [1.96, 7.13, 25.48], [1.35, 2.05, 43.41], [1.24, 9.49, 43.41], [5.29, 3.25, 42.36], [1.3, 0.74, 42.62], [0.06, 1.04, 41.72], [2.54, 0.43, 41.72], [3.83, 2.87, 40.97], [4.09, 8.67, 40.97], [3.96, 0.74, 40.2], [2.63, 3.26, 40.11], [2.39, 1.98, 39.3], [0.21, 9.57, 39.3], [2.88, 9.56, 38.67], [5.04, 1.98, 38.67], [1.3, 0.74, 37.8], [5.29, 3.25, 37.85], [1.44, 8.7, 36.98], [1.16, 2.84, 36.99], [5.15, 0.33, 36.32], [2.77, 1.15, 36.32], [2.63, 3.25, 35.5], [3.96, 0.74, 35.46], [3.7, 9.52, 34.65], [4.22, 2.02, 34.64], [1.56, 2.02, 33.99], [1.04, 9.52, 33.99], [5.29, 3.26, 33.13], [1.3, 0.74, 33.18], [0.11, 1.15, 32.31], [2.49, 0.33, 32.32], [3.82, 2.85, 31.65], [4.1, 8.7, 31.65], [3.96, 0.74, 30.83], [2.63, 3.26, 30.79], [2.38, 1.99, 29.93], [0.19, 9.57, 29.96], [2.83, 9.53, 29.37], [5.05, 2.03, 29.27], [1.25, 0.7, 28.5], [0.01, 3.25, 28.39], [1.27, 8.58, 27.78], [1.23, 2.83, 27.55], [5.05, 0.55, 26.97], [2.56, 0.46, 26.94], [2.6, 3.54, 26.11], [3.79, 0.62, 26.13], [4.17, 9.62, 25.03], [3.39, 1.88, 25.3]], "relaxed_positions_A": [[2.85, 0.12, 7.23], [2.47, 5.15, 7.23], [1.08, 2.62, 7.26], [4.24, 7.65, 7.26], [2.64, 1.85, 6.99], [2.68, 6.88, 6.99], [0.9, 4.35, 7.07], [4.42, 9.38, 7.07], [0.02, 10.05, 8.51], [5.3, 5.02, 8.5], [3.54, 2.51, 8.48], [1.78, 7.54, 8.48], [5.3, 1.87, 8.53], [0.02, 6.9, 8.53], [3.55, 4.39, 8.52], [1.77, 9.42, 8.52], [2.67, 10.06, 10.09], [2.65, 5.03, 10.09], [0.88, 2.52, 10.09], [4.44, 7.55, 10.1], [2.66, 1.89, 10.06], [2.66, 6.92, 10.06], [0.87, 4.41, 10.08], [4.45, 9.44, 10.08], [0.0, 10.06, 11.61], [5.32, 5.03, 11.61], [3.55, 2.51, 11.61], [1.78, 7.54, 11.61], [5.32, 1.88, 11.62], [0.0, 6.91, 11.62], [3.55, 4.41, 11.61], [1.78, 9.44, 11.61], [2.66, 10.06, 13.15], [2.66, 5.03, 13.15], [0.89, 2.52, 13.15], [4.44, 7.55, 13.15], [2.66, 1.88, 13.15], [2.66, 6.92, 13.15], [0.89, 4.41, 13.15], [4.44, 9.44, 13.15], [0.0, 10.06, 14.69], [0.0, 5.03, 14.69], [3.55, 2.52, 14.69], [1.77, 7.55, 14.69], [0.0, 1.88, 14.69], [0.0, 6.92, 14.69], [3.55, 4.41, 14.69], [1.77, 9.44, 14.69], [2.66, 10.06, 16.22], [2.66, 5.03, 16.22], [0.89, 2.52, 16.22], [4.44, 7.55, 16.22], [2.66, 1.88, 16.22], [2.66, 6.92, 16.22], [0.89, 4.41, 16.22], [4.44, 9.44, 16.22], [0.0, 10.06, 17.76], [0.0, 5.03, 17.76], [3.55, 2.52, 17.76], [1.77, 7.55, 17.76], [0.0, 1.88, 17.76], [0.0, 6.92, 17.76], [3.55, 4.41, 17.76], [1.77, 9.44, 17.76], [2.65, 10.06, 19.3], [2.66, 5.03, 19.32], [0.9, 2.52, 19.28], [4.43, 7.54, 19.3], [2.67, 1.88, 19.29], [2.65, 6.91, 19.31], [0.89, 4.41, 19.31], [4.42, 9.43, 19.28], [5.3, 10.06, 20.8], [-0.0, 5.03, 20.85], [3.59, 2.5, 20.81], [1.75, 7.54, 20.84], [0.04, 1.89, 20.81], [5.3, 6.92, 20.86], [3.55, 4.4, 20.87], [1.75, 9.43, 20.83], [2.6, 10.04, 22.42], [2.66, 5.0, 22.45], [0.96, 2.51, 22.36], [4.39, 7.55, 22.42], [2.72, 1.87, 22.36], [2.65, 6.88, 22.41], [0.89, 4.41, 22.42], [4.36, 9.43, 22.32], [0.04, 0.09, 23.67], [5.22, 5.1, 23.86], [3.83, 2.52, 23.68], [1.59, 7.59, 23.74], [0.15, 1.86, 23.82], [5.24, 6.93, 23.95], [3.57, 4.3, 24.01], [1.62, 9.36, 23.87], [4.05, 7.13, 43.4], [3.95, 4.5, 43.4], [2.67, 8.33, 42.35], [4.0, 5.81, 42.62], [2.76, 6.12, 41.72], [5.24, 5.51, 41.72], [1.21, 7.94, 40.96], [1.47, 3.68, 40.96], [1.34, 5.81, 40.2], [5.33, 8.33, 40.1], [5.09, 7.05, 39.29], [2.91, 4.58, 39.29], [0.25, 4.57, 38.67], [2.42, 7.05, 38.67], [4.0, 5.81, 37.8], [2.67, 8.33, 37.84], [4.14, 3.71, 36.98], [3.86, 7.92, 36.98], [2.53, 5.4, 36.31], [0.15, 6.22, 36.31], [5.33, 8.33, 35.5], [1.34, 5.81, 35.45], [1.08, 4.53, 34.64], [1.6, 7.09, 34.64], [4.26, 7.09, 33.98], [3.74, 4.53, 33.98], [2.67, 8.33, 33.13], [4.0, 5.81, 33.17], [2.81, 6.22, 32.31], [5.19, 5.4, 32.31], [1.2, 7.92, 31.64], [1.48, 3.71, 31.64], [1.34, 5.81, 30.83], [5.33, 8.33, 30.78], [5.1, 7.05, 29.95], [2.94, 4.57, 29.95], [0.29, 4.59, 29.23], [2.46, 7.02, 29.36], [4.03, 5.85, 28.5], [2.63, 8.33, 28.55], [4.22, 3.7, 27.49], [3.8, 7.99, 27.63], [2.47, 5.39, 27.12], [0.16, 6.38, 26.98], [5.44, 8.36, 26.12], [1.39, 5.95, 26.22], [0.97, 4.74, 25.32], [2.02, 7.14, 25.48], [1.39, 2.09, 43.4], [1.28, 9.53, 43.4], [5.33, 3.29, 42.35], [1.34, 0.78, 42.62], [0.09, 1.09, 41.72], [2.58, 0.48, 41.72], [3.87, 2.91, 40.96], [4.13, 8.71, 40.96], [4.0, 0.78, 40.2], [2.67, 3.3, 40.1], [2.43, 2.02, 39.29], [0.25, 9.61, 39.29], [2.92, 9.6, 38.67], [5.08, 2.02, 38.67], [1.34, 0.78, 37.8], [5.33, 3.3, 37.84], [1.48, 8.74, 36.98], [1.2, 2.89, 36.98], [5.19, 0.37, 36.31], [2.81, 1.19, 36.31], [2.67, 3.3, 35.5], [4.0, 0.78, 35.45], [3.74, 9.56, 34.64], [4.26, 2.06, 34.64], [1.6, 2.06, 33.98], [1.08, 9.56, 33.98], [5.33, 3.3, 33.13], [1.34, 0.78, 33.17], [0.15, 1.19, 32.31], [2.53, 0.37, 32.31], [3.86, 2.89, 31.64], [4.14, 8.74, 31.64], [4.0, 0.78, 30.83], [2.67, 3.3, 30.78], [2.41, 2.02, 29.97], [0.23, 9.62, 29.98], [2.86, 9.56, 29.44], [5.08, 2.07, 29.28], [1.29, 0.75, 28.49], [0.06, 3.3, 28.41], [1.33, 8.65, 27.8], [1.29, 2.87, 27.6], [5.18, 0.61, 26.92], [2.71, 0.53, 27.06], [2.66, 3.59, 26.06], [3.87, 0.66, 26.15], [4.16, 9.62, 25.07], [3.38, 1.89, 25.31]], "largest_force_eV_per_A": 0.048}, "run_times": ["structure search with the learned potential PET-MAD and D3 (192 atoms): 645 s on 16 vCPUs (AMD EPYC).", "r²SCAN+rVV10 potentials and edges of a bulk crystal in our DFT code, 2 runs (8 to 12 atoms): 5 to 9 s each on 16 vCPUs (AMD EPYC).", "HSE06 band edges of a bulk crystal in our DFT code, 2 runs (8 to 12 atoms): 6 to 14 s each on 16 vCPUs (AMD EPYC).", "r²SCAN+rVV10 relaxation of a slab in our DFT code, 3 runs (96 to 192 atoms): 56 to 776 s each on 16 vCPUs (AMD EPYC).", "r²SCAN+rVV10 single point of a slab in our DFT code, 3 runs (96 to 192 atoms): 30 to 137 s each on 16 vCPUs (AMD EPYC, Intel Xeon)."]}